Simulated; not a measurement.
{"reaction": "Pt(CH3)2(CO)2 + HCl → Pt(CH3)Cl(CO)2 + CH4", "what": "Protolysis in the gas: the Cl of HCl takes the place of CH3 on Pt, and that leaves with its H.", "about": "One reaction of two uncharged molecules in the gas. The first is a precursor for atomic layer or chemical vapour deposition, a fragment of one or the product of its earlier exchanges, and the other a co-reactant, etchant, by-product or radical that it may meet. Such reactions run where doses overlap, and are only analogues of those on a surface. The reaction was listed by rule, so the same pair may react faster in another way, and its molecules may never have been made. Each is taken as a monomer, though some, such as BH3 and many of Al's, dimerise. Formulas show which atoms are joined, and no multiple bonds.", "method": {"program": "PySCF 2.15.1, in Gaussian basis sets with density fitting. Elements beyond Kr have scalar-relativistic core potentials, and lighter ones no relativity.", "search": "The learned potential OrbMol-v2 searched each molecule's shapes, conformers and spins. It sought the path from random guesses with the bonds half made, and by drawing the free molecules together, and followed each saddle down on both sides. Isomers of one complex are taken to interconvert freely.", "structures": "The lowest few forms of each molecule and the lowest path's saddles were relaxed in ωB97X-D3(BJ), in def2-TZVP with def2-SVP on C and H. So were that path's intermediates, and the reactants' complex and the deepest one where the potential binds them by over 34 kJ/mol, in one whole spin. That functional also gave the harmonic vibrations (by finite differences), the dipoles, the Mayer bond orders and the Hirshfeld charges, whose free atoms are spherical, spin-restricted Hartree–Fock ones.", "energies": "Single points on those structures in def2-TZVPD, with no counterpoise correction. ωB97M-V is the main method, and each molecule has the spin that is lowest in it. Open shells are unrestricted, and so is a singlet saddle, pair's complex or molecule with a partly filled d shell, where ωB97X-D3(BJ) finds that lower. Those states were tested for stability only in that functional, from which the others start. The d⁰ molecules of Cr, Ru and Os were tested too, unless a doubt says otherwise, but are taken as open shells only where all four functionals prefer that by 8 kJ/mol or more, since exact exchange favours it. Other singlet molecules are restricted and untested. r²SCAN has no exact exchange, and usually puts barriers too low. Spin–orbit coupling is left out, but for the levels of free O, OH and halogen atoms, which are from separate first-order PBE0 runs in our DFT code.", "CCSD(T)": "On restricted Hartree–Fock orbitals with a frozen core, in def2-TZVPP, plus MP2's change on going to def2-QZVPP. It isn't extrapolated to a complete basis. Transition metals' outer s and p shells, and the d shells of Ga to Br and In to I, are correlated in these valence bases with no counterpoise correction, which overbinds their saddles and complexes (by up to 26 kJ/mol, or 39%, in a few tests in MP2).", "thermal_terms": "Ideal gases at 1 bar, of rigid rotors with unscaled harmonic vibrations, each in one conformer. The entropy of modes under about 100 cm⁻¹ is damped by Grimme's formula. All the methods share these terms.", "rates": "Transition-state theory from the free reactants over each saddle, with Eckart's tunnelling. That is in series with their meeting, as hard spheres 5 Å across, and with the products' parting, by detailed balance with such a meeting (or for a single product, with its falling apart at kT/h). They're forward rates, in the limit of high pressure, with any complex in a steady state. An error of 10 kJ/mol changes one eightfold at 300 °C. The shared entropies' error can be tenfold too, and isn't in the spread."}, "known_errors": ["Against measurements on small molecules, ωB97M-V missed three of our five marks. Its reaction enthalpies are off by 7 kJ/mol on average (8%) in 27 cases with no transition metal, which passed, and by 20 (24%) in 14 with one, which missed. Its 16 rates of abstraction are off threefold on average, which passed. Its 12 other rates are off twentyfold, and their changes between like cases by 106%, which missed. The worst are its only two of transition metals: Ti(NMe2)4 with NH3 is ten million times too slow, for no known reason, and Fe(CO)4 with H2, which changes spin, 20,000 times too fast. Its 20 activation energies are off by 7 kJ/mol (42%), which missed. In that order CCSD(T), which lacks that Ti case, is off by 6%, 16%, elevenfold, eightfold and 21%. Four more cases have no calculated rate. Nearly all the rates are of silanes and germanes, and none is of Mo, W, Ru, Rh or Ir, nor of an exchange between centres, a silylation, an addition to an oxo or a transfer of O.", "In 47 random cases with a rate, most of them small, a separate search from other random starts gave one over ten times higher in 1 (2%), by 300,000 times, and over ten times lower in 2.", "DFT refines only the potential's lowest saddle for a stage, unless that fails. "], "molecules": {"Pt(CH3)2(CO)2": {"spin": "singlet", "reacting_bonds": ["Pt–C 2.09 Å, order 0.88"], "charges_e": ["Pt +0.27"], "dipole_D": 1.46, "symmetry_number": 2}, "HCl": {"spin": "singlet", "reacting_bonds": ["H–Cl 1.28 Å, order 0.99"], "dipole_D": 1.26, "symmetry_number": 1}, "Pt(CH3)Cl(CO)2": {"spin": "singlet", "reacting_bonds": ["Pt–Cl 2.30 Å, order 0.77"], "charges_e": ["Pt +0.30"], "dipole_D": 3.94, "symmetry_number": 1}, "CH4": {"spin": "singlet", "reacting_bonds": ["H–C 1.10 Å, order 1.00"], "dipole_D": 0.0, "symmetry_number": 12}}, "reaction_enthalpy_at_298_K_kJ_mol": {"ωB97M-V": -100.7, "PW6B95-D3(BJ)": -106.5, "PBE0-D3(BJ)": -101.1, "r²SCAN-D4": -105.7, "CCSD(T)": -96.7, "range": "9.8 kJ/mol, 10% of their mean size", "signs": "agree"}, "of_which_zero_point_kJ_mol": 7.6, "reaction_entropy_at_298_K_J_mol_K": -7.2, "ωB97M-V_reaction_free_energy_at_1_bar_kJ_mol": {"100 °C": -98.1, "200 °C": -97.2, "300 °C": -96.2, "400 °C": -95.0}, "paths": [{"whole_spin": "singlet", "tries": 128, "path": "The lowest found. A lower one may exist.", "stages": [{"saddle_between": "the reactants' complex and the products' complex, by descents on the potential, whose saddle is like this one", "imaginary_mode_cm-1": "1036i", "enthalpy_over_the_free_reactants_at_298_K_kJ_mol": {"ωB97M-V": 85.4, "PW6B95-D3(BJ)": 83.1, "PBE0-D3(BJ)": 73.8, "r²SCAN-D4": 67.3, "CCSD(T)": 88.9, "range": "21.6 kJ/mol, 27% of their mean size", "signs": "agree"}, "of_which_zero_point_kJ_mol": 0.8, "entropy_at_298_K_J_mol_K": -144.2, "parting": ["Pt–C 2.26 Å, order 0.53", "H–Cl 1.69 Å, order 0.43"], "forming": ["Pt–Cl 2.91 Å, order 0.22", "H–C 1.34 Å, order 0.41"], "other_bonds_between_the_two": ["Pt–H 1.94 Å, order 0.14"], "charge_on_the_first_reactants_atoms_e": 0.37, "structure_Å": "Pt 0.00 0.00 0.00; C 0.78 -1.01 -1.63; H 1.58 -0.40 -2.08; H 1.20 -1.94 -1.22; H 0.06 -1.28 -2.42; C 2.16 0.21 0.63; H 2.91 -0.45 0.19; H 2.47 0.52 1.64; H 2.11 1.12 0.00; C -0.61 0.90 1.69; O -0.95 1.36 2.67; C -1.60 0.08 -0.96; O -2.55 0.14 -1.58; Cl 0.68 -2.07 1.94; H 1.40 -0.78 1.10"}]}], "rates": {"°C": [100, 200, 300, 400], "log10_rate_constant_cm3_per_molecule_and_s": {"ωB97M-V": [-25.6, -23.0, -21.3, -20.0], "PW6B95-D3(BJ)": [-25.3, -22.8, -21.1, -19.9], "PBE0-D3(BJ)": [-24.0, -21.7, -20.2, -19.1], "r²SCAN-D4": [-23.1, -21.0, -19.6, -18.6], "CCSD(T)": [-26.1, -23.4, -21.6, -20.3], "range": [3.0, 2.4, 2.0, 1.7]}, "ωB97M-V_log10_chance_per_collision": [-16.2, -13.6, -12.0, -10.7], "ωB97M-V_limited_at_300_°C_by": "a saddle", "ωB97M-V_tunnelling_factor_at_the_highest_saddle": [2.1, 1.6, 1.4, 1.2]}, "run_times": ["search over shapes, conformers and spins, with the learned potential OrbMol-v2, 4 runs (2 to 13 atoms): 9 to 45 s each on 4 vCPUs (AMD EPYC, Intel Xeon).", "ωB97X-D3(BJ) relaxations and vibrations, and single points in four functionals, in PySCF, 2 runs (10 to 13 atoms): 328 to 477 s each on 8 vCPUs (AMD EPYC).", "ωB97X-D3(BJ) relaxations and vibrations, and single points in four functionals, in PySCF, 2 runs (2 to 5 atoms): 8 to 15 s each on 4 vCPUs (AMD EPYC).", "search for a reaction's path, with the learned potential OrbMol-v2, 2 runs (15 atoms): 386 to 445 s each on 16 vCPUs (AMD EPYC).", "ωB97X-D3(BJ) saddle search and vibrations, and single points in four functionals, in PySCF (15 atoms): 820 s on 8 vCPUs (Intel Xeon).", "CCSD(T) in a triple-zeta basis, and MP2 in that and a quadruple-zeta one, in PySCF (15 atoms): 3,488 s on 32 vCPUs (AMD EPYC).", "CCSD(T) in a triple-zeta basis, and MP2 in that and a quadruple-zeta one, in PySCF, 2 runs (10 to 13 atoms): 1,500 to 2,012 s each on 16 vCPUs (AMD EPYC, Intel Xeon).", "CCSD(T) in a triple-zeta basis, and MP2 in that and a quadruple-zeta one, in PySCF, 2 runs (2 to 5 atoms): 4 to 7 s each on 4 vCPUs (AMD EPYC)."]}